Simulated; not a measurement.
{"material": "P6₃/mmc C(0001) on P312 SrGeTeO₆(11-22)", "family": "metals on semiconductors and insulators", "design": {"substrate": "SrGeTeO6", "film": "C P6_3/mmc", "fit": 1}, "method": "One abrupt interface between two stoichiometric slabs in vacuum, at 0 K, with the film strained to the substrate. Indices are on the axes of each space group's standard setting. Each crystal was relaxed beforehand in r²SCAN+rVV10 in VASP. The learned potential PET-MAD ranked its faces and endings, and with D3 chose the arrangement, and but for magnetic metals and some other magnets set the film's thinning and inner displacements and each slab's far face, which DFT holds as they are. r²SCAN+rVV10 in our DFT code (PAW, 480 eV, dipole correction) relaxed up to 6 Å on each side of the interface, and the same atoms of each slab alone, for up to three pairs of endings. The values are those of the pair with the highest work of separation less the cost of its two cuts, which is the potential's less what the bare slabs gain in DFT. Band edges are those of the unstrained bulk crystals in HSE06, plus any spin–orbit shift from r²SCAN in VASP, lined up by the atoms' potentials in each slab's middle, and followed to the interface along any field there.", "check_against_measurements": {"summary": "The barriers were compared with published measurements on 249 pairs, whatever face was measured and with a pair's two barriers related by its measured gap, and were 0.45 eV off for electrons and 0.53 for holes (root mean square), with the largest misses on wide gaps. Their differences between two substrates under one metal beat predicting none, though for electrons only narrowly without the gaps of over 5 eV, but those between two metals on one substrate didn't: they were 0.44 eV off against 0.38, though 70% of those measured at 0.2 eV or more had the right sign. The works were compared with those of 62 pairs, mostly from liquid drops on ceramics or glass and then raised by 28% (the median by which the solid metals' calculated surface energies exceed their liquids' measured surface tensions), and were 0.76 J/m² too high on average, most of all on nitrides, SiC and diamond, and their differences were worse than predicting none (1.04 against 0.54 J/m²). The dipole is unchecked. Where two metals' barriers were calculated to differ by 0.65 eV or more, the measured difference was typically a third of that, so a ranking of metals is the calculation's, and may not hold in real contacts. The 25 electron barriers that were calculated at 0.6 eV or less, with 1.5 eV or more for holes, were 0.5 eV too low on average. About a fifth of the library was added after this comparison: most of its magnets, ordered alloys and semimetals, every crystal of over 24 atoms, and those with Pr, Nd or a noble gas. Eleven electron barriers with those metals, seven of them Cr's, were then 0.77 eV off, or 0.43 without Cr on BN, which was 2.2 eV too low. Three more were stopped unfinished.", "properties": {"electron barrier": {"bar": "missed, with an error in a change of substrate of 0.63 eV, against a bar of 0.40 and 1.31 for predicting no change", "least_change_taken_as_resolved": "0.65 eV"}, "hole barrier": {"bar": "missed, with an error in a change of substrate of 0.80 eV, against a bar of 0.40 and 1.71 for predicting no change", "least_change_taken_as_resolved": "0.8 eV"}}, "failed": {"a barrier's change between two metals on one substrate": "an error of 0.44 eV, against a bar of 0.40 and 0.38 for predicting no change", "work of separation": "an error in a change of 1.04 J/m², against a bar of 0.45 and 0.54 for predicting no change"}}, "known_limit": "Against measurements of liquid metals on crystals with a gap, this method's works of separation did worse than predicting no change. They are those of ideal, clean faces, and can be many times the measured ones, above all on diamond, SiC and nitrides.", "warnings": ["Nothing tests how far the two crystals would react in time, or whether this interface could be grown. Other faces, endings or oxygen contents can give very different values."], "caution": "Some of these results are doubtful; see the notes after them.", "substrate": {"formula": "SrGeTeO6", "space_group": "P312", "lattice_lengths_A": [5.067, 5.067, 5.397], "face": "(11-22)", "cells_in_the_ending": 1, "outer_planes_before_relaxing": "O, O₂ at 0.8 Å, SrGeTe at 1.2 Å, O₃ at 1.7 Å (the cut goes through a plane of O₃, and leaves it partly filled, with O)", "on_the_relaxed_bare_face": "each element's outermost atom lies at a depth of 0.0 Å for O, 1.1 Å for Sr, 1.2 Å for Te and 1.3 Å for Ge", "hse06_gap_eV": 5.25, "r2scan_rvv10_gap_without_spin_orbit_coupling_eV": 4.07, "spin_orbit_coupling_included": true, "bare_ionisation_energy_eV": 8.59, "bare_electron_affinity_eV": 3.34}, "film": {"formula": "C", "space_group": "P6_3/mmc", "lattice_lengths_A": [2.456, 2.456, 6.64], "face": "(0001)", "cells_in_the_ending": 1, "outer_planes_before_relaxing": "C₂, C₂ at 3.3 Å", "note": "The lattice lengths are the unstrained crystal's, and the bare levels the strained film's.", "bare_work_function_eV": 4.46}, "fit": "12 cells of C(0001) on 1 of SrGeTeO₆(11-22), with [1-210] along [11-2-3], in 65.0 Å² and 186 atoms; the film is strained by +3.2% and +0.5% in the plane and +0.4% along its normal", "values": {"electron_barrier_eV": 1.29, "hole_barrier_eV": 3.96, "work_of_separation_J_per_m2": 0.24, "shortest_distance_across_A": 2.91, "interface_dipole_eV": -0.17}, "standard_errors": {"electron_barrier_eV": 0.16, "hole_barrier_eV": 0.16, "interface_dipole_eV": 0.16}, "definitions": {"electron_barrier_eV": "The substrate's conduction edge less the Fermi level.", "hole_barrier_eV": "The Fermi level less the substrate's valence edge.", "work_of_separation_J_per_m2": "The energy to part the interface into two relaxed slabs, with the film still strained.", "shortest_distance_across_A": "The shortest distance between an atom of the substrate and one of the film.", "interface_dipole_eV": "How far joining raises the film's levels against the substrate's, from where a common vacuum level puts them.", "standard_errors": "Rough allowances for tied endings, a field in a slab, charge in r²SCAN's bands or a semimetal's gap on the k-mesh. They aren't statistical, and leave out the method's own error."}, "search": ["the learned potential PET-MAD, with D3's dispersion, relaxed 32 placings, and has a work of separation of 0.19 J/m² for this one", "SrGeTeO₆ ends, before relaxing and in one cell of its face, in O, O₂ at 0.8 Å, SrGeTe at 1.2 Å, O₃ at 1.7 Å (the cut goes through a plane of O₃, and leaves it partly filled, with O)", "C ends, before relaxing and in one cell of its face, in C₂, C₂ at 3.3 Å"], "other_endings": [], "bonding": "shortest distance across 2.91 Å (C–O, the film's atom first); contacts within 1.17 times their covalent radii and 0.7 Å of both atoms' shortest: none", "structure": {"cell_A": [[7.403, 0.0, 0.0], [0.0, 8.777, 0.0], [0.0, 0.0, 44.8]], "symbols": "O O O Sr Ge Te O O O O O O Sr Ge Te O O O O O O Sr Ge Te O O O O O O Sr Ge Te O O O O O O Sr Ge Te O O O O O O Sr Ge Te O O O O O O Sr Ge Te O O O O O O Sr Ge Te O O O O O O Sr Ge Te O O O O O O Sr Ge Te O O O C C C C C C C C C C C C C C C C C C C C C C C C C C C C C C C C C C C C C C C C C C C C C C C C C C C C C C C C C C C C C C C C C C C C C C C C C C C C C C C C C C C C C C C C C C C C C C C C", "substrate_atoms": 90, "positions_from_the_learned_potential_A": [[4.41, 4.32, 6.5], [6.33, 6.31, 7.15], [6.32, 2.38, 7.26], [0.63, 4.13, 7.64], [4.76, 2.91, 7.76], [4.67, 5.77, 7.73], [2.88, 2.71, 7.9], [2.76, 6.02, 7.9], [2.39, 8.75, 8.19], [5.09, 4.36, 8.94], [4.69, 1.59, 9.14], [4.62, 7.2, 9.04], [6.62, 0.05, 9.03], [2.75, 7.32, 9.35], [2.79, 1.43, 9.39], [0.9, 7.08, 9.72], [0.9, 1.76, 9.71], [0.68, 4.36, 10.03], [3.02, 8.73, 10.6], [2.89, 6.05, 10.76], [2.87, 2.72, 10.84], [4.68, 4.37, 11.35], [1.03, 2.92, 11.23], [1.02, 5.85, 11.21], [6.6, 2.76, 11.63], [6.56, 6.04, 11.66], [6.37, 8.76, 11.86], [1.4, 4.38, 12.4], [1.17, 1.68, 12.66], [1.15, 7.11, 12.67], [3.0, 8.78, 13.07], [6.7, 7.31, 13.07], [6.7, 1.46, 13.07], [4.85, 7.11, 13.47], [4.84, 1.68, 13.49], [4.6, 4.38, 13.74], [7.07, 8.76, 14.25], [6.83, 6.07, 14.5], [6.82, 2.72, 14.52], [1.27, 4.39, 14.92], [4.97, 2.93, 14.92], [4.97, 5.85, 14.92], [3.12, 2.72, 15.32], [3.1, 6.07, 15.34], [2.87, 8.76, 15.59], [5.34, 4.38, 16.1], [5.1, 1.68, 16.35], [5.09, 7.11, 16.37], [6.94, 8.78, 16.77], [3.24, 7.31, 16.77], [3.24, 1.46, 16.77], [1.38, 7.11, 17.17], [1.37, 1.68, 17.18], [1.13, 4.38, 17.44], [3.6, 8.76, 17.94], [3.37, 6.07, 18.2], [3.35, 2.72, 18.21], [5.2, 4.39, 18.61], [1.5, 2.93, 18.61], [1.5, 5.85, 18.61], [7.05, 2.72, 19.01], [7.04, 6.07, 19.03], [6.8, 8.76, 19.28], [1.83, 4.37, 19.83], [1.65, 1.65, 20.03], [1.61, 7.14, 20.06], [3.53, 8.76, 20.33], [7.17, 7.31, 20.45], [7.18, 1.47, 20.47], [5.33, 7.11, 20.85], [5.31, 1.66, 20.93], [5.19, 4.35, 21.08], [0.11, 8.75, 21.65], [7.31, 6.15, 21.98], [7.3, 2.7, 21.97], [1.6, 4.44, 22.58], [5.45, 2.94, 22.33], [5.42, 5.82, 22.31], [3.57, 2.81, 22.62], [3.51, 5.99, 22.52], [3.08, 8.76, 22.74], [5.81, 4.36, 23.5], [5.44, 1.65, 23.78], [5.32, 7.1, 23.8], [0.15, 8.5, 24.04], [3.43, 7.3, 23.9], [3.53, 1.4, 23.94], [1.89, 6.77, 24.45], [1.9, 1.96, 24.57], [3.79, 8.71, 25.15], [4.96, 5.49, 38.3], [3.72, 4.75, 38.3], [4.98, 5.51, 34.76], [3.75, 6.25, 34.76], [4.95, 5.41, 31.27], [3.72, 4.67, 31.27], [4.92, 5.33, 27.74], [3.68, 6.06, 27.76], [4.96, 1.1, 38.3], [3.72, 0.36, 38.3], [4.98, 1.13, 34.76], [3.75, 1.86, 34.76], [4.96, 1.02, 31.27], [3.72, 0.28, 31.27], [4.92, 0.94, 27.76], [3.69, 1.67, 27.76], [3.72, 7.68, 38.3], [2.49, 6.95, 38.3], [3.75, 7.71, 34.76], [2.51, 8.44, 34.76], [3.72, 7.6, 31.26], [2.49, 6.87, 31.26], [3.68, 7.52, 27.78], [2.45, 8.25, 27.77], [2.49, 5.49, 38.3], [1.26, 4.75, 38.3], [2.51, 5.51, 34.76], [1.28, 6.25, 34.76], [2.48, 5.41, 31.27], [1.25, 4.67, 31.26], [2.45, 5.33, 27.75], [1.22, 6.06, 27.74], [3.72, 3.29, 38.3], [2.49, 2.56, 38.3], [3.75, 3.32, 34.76], [2.51, 4.05, 34.76], [3.72, 3.21, 31.27], [2.49, 2.48, 31.27], [3.68, 3.13, 27.74], [2.45, 3.87, 27.73], [2.49, 1.1, 38.3], [1.26, 0.36, 38.3], [2.51, 1.13, 34.76], [1.28, 1.86, 34.76], [2.49, 1.02, 31.27], [1.25, 0.28, 31.26], [2.45, 0.94, 27.77], [1.22, 1.67, 27.74], [1.26, 7.68, 38.3], [0.02, 6.95, 38.3], [1.28, 7.71, 34.76], [0.04, 8.44, 34.76], [1.25, 7.6, 31.26], [0.02, 6.87, 31.26], [1.22, 7.52, 27.74], [7.39, 8.25, 27.73], [0.02, 5.49, 38.3], [6.19, 4.75, 38.3], [0.04, 5.51, 34.76], [6.21, 6.25, 34.76], [0.02, 5.41, 31.27], [6.19, 4.67, 31.26], [7.39, 5.33, 27.73], [6.15, 6.06, 27.73], [1.26, 3.29, 38.3], [0.02, 2.56, 38.3], [1.28, 3.32, 34.76], [0.04, 4.05, 34.76], [1.25, 3.21, 31.26], [0.02, 2.48, 31.27], [1.22, 3.13, 27.73], [7.39, 3.87, 27.73], [0.02, 1.1, 38.3], [6.19, 0.36, 38.3], [0.04, 1.13, 34.76], [6.21, 1.86, 34.76], [0.02, 1.02, 31.27], [6.19, 0.28, 31.26], [7.39, 0.94, 27.74], [6.15, 1.67, 27.74], [6.19, 7.68, 38.3], [4.96, 6.95, 38.3], [6.21, 7.71, 34.76], [4.98, 8.44, 34.76], [6.19, 7.6, 31.26], [4.95, 6.87, 31.27], [6.15, 7.52, 27.74], [4.92, 8.25, 27.77], [6.19, 3.29, 38.3], [4.96, 2.56, 38.3], [6.21, 3.32, 34.76], [4.98, 4.05, 34.76], [6.19, 3.21, 31.27], [4.95, 2.48, 31.27], [6.15, 3.14, 27.74], [4.92, 3.87, 27.73]], "relaxed_positions_A": [[4.41, 4.32, 6.5], [6.33, 6.31, 7.15], [6.32, 2.38, 7.26], [0.63, 4.13, 7.64], [4.76, 2.91, 7.76], [4.67, 5.77, 7.73], [2.88, 2.71, 7.9], [2.76, 6.02, 7.9], [2.39, 8.75, 8.19], [5.09, 4.36, 8.94], [4.69, 1.59, 9.14], [4.62, 7.2, 9.04], [6.62, 0.05, 9.03], [2.75, 7.32, 9.35], [2.79, 1.43, 9.39], [0.9, 7.08, 9.72], [0.9, 1.76, 9.71], [0.68, 4.36, 10.03], [3.02, 8.73, 10.6], [2.89, 6.05, 10.76], [2.87, 2.72, 10.84], [4.68, 4.37, 11.35], [1.03, 2.92, 11.23], [1.02, 5.85, 11.21], [6.6, 2.76, 11.63], [6.56, 6.04, 11.66], [6.37, 8.76, 11.86], [1.4, 4.38, 12.4], [1.17, 1.68, 12.66], [1.15, 7.11, 12.67], [3.0, 8.78, 13.07], [6.7, 7.31, 13.07], [6.7, 1.46, 13.07], [4.85, 7.11, 13.47], [4.84, 1.68, 13.49], [4.6, 4.38, 13.74], [7.07, 8.76, 14.25], [6.83, 6.07, 14.5], [6.82, 2.72, 14.52], [1.27, 4.39, 14.92], [4.97, 2.93, 14.92], [4.97, 5.85, 14.92], [3.12, 2.72, 15.32], [3.1, 6.07, 15.34], [2.87, 8.76, 15.59], [5.34, 4.38, 16.1], [5.1, 1.68, 16.35], [5.09, 7.11, 16.37], [6.94, 8.78, 16.77], [3.24, 7.31, 16.77], [3.24, 1.46, 16.77], [1.38, 7.11, 17.17], [1.37, 1.68, 17.18], [1.13, 4.38, 17.44], [3.6, 8.76, 17.94], [3.37, 6.07, 18.2], [3.35, 2.72, 18.21], [5.2, 4.39, 18.61], [1.5, 2.93, 18.61], [1.5, 5.85, 18.61], [7.05, 2.72, 19.01], [7.04, 6.07, 19.03], [6.8, 8.76, 19.28], [1.84, 4.37, 19.82], [1.64, 1.66, 20.03], [1.61, 7.14, 20.05], [3.53, 8.76, 20.32], [7.18, 7.32, 20.46], [7.18, 1.47, 20.47], [5.34, 7.11, 20.85], [5.31, 1.67, 20.91], [5.19, 4.35, 21.08], [0.11, 8.76, 21.66], [7.3, 6.14, 21.97], [7.31, 2.7, 21.97], [1.59, 4.44, 22.65], [5.46, 2.94, 22.32], [5.41, 5.83, 22.29], [3.58, 2.8, 22.6], [3.52, 6.0, 22.51], [3.1, 8.77, 22.71], [5.8, 4.37, 23.49], [5.44, 1.66, 23.78], [5.32, 7.1, 23.78], [0.11, 8.52, 24.1], [3.43, 7.31, 23.88], [3.53, 1.4, 23.92], [1.88, 6.79, 24.42], [1.91, 1.97, 24.53], [3.78, 8.72, 25.12], [4.92, 5.36, 38.06], [3.69, 4.62, 38.06], [4.95, 5.39, 34.52], [3.71, 6.12, 34.52], [4.96, 5.4, 31.16], [3.72, 4.67, 31.15], [4.92, 5.33, 27.73], [3.68, 6.07, 27.74], [4.92, 0.97, 38.06], [3.69, 0.24, 38.06], [4.95, 1.0, 34.52], [3.71, 1.73, 34.52], [4.96, 1.01, 31.15], [3.73, 0.28, 31.16], [4.92, 0.94, 27.75], [3.68, 1.67, 27.75], [3.69, 7.55, 38.06], [2.46, 6.82, 38.06], [3.71, 7.58, 34.52], [2.48, 8.31, 34.52], [3.72, 7.59, 31.16], [2.49, 6.86, 31.15], [3.68, 7.52, 27.77], [2.45, 8.26, 27.76], [2.46, 5.36, 38.06], [1.22, 4.62, 38.06], [2.48, 5.39, 34.52], [1.24, 6.12, 34.52], [2.49, 5.4, 31.15], [1.26, 4.66, 31.15], [2.45, 5.33, 27.74], [1.22, 6.06, 27.74], [3.69, 3.17, 38.06], [2.46, 2.43, 38.06], [3.71, 3.19, 34.52], [2.48, 3.93, 34.52], [3.73, 3.21, 31.15], [2.49, 2.47, 31.16], [3.68, 3.13, 27.74], [2.45, 3.87, 27.74], [2.46, 0.97, 38.06], [1.22, 0.24, 38.06], [2.48, 1.0, 34.52], [1.24, 1.73, 34.52], [2.49, 1.01, 31.15], [1.26, 0.28, 31.15], [2.45, 0.94, 27.76], [1.22, 1.68, 27.73], [1.22, 7.55, 38.06], [-0.01, 6.82, 38.06], [1.25, 7.58, 34.52], [0.01, 8.31, 34.52], [1.25, 7.6, 31.15], [0.02, 6.86, 31.15], [1.22, 7.52, 27.74], [7.38, 8.26, 27.73], [-0.01, 5.36, 38.06], [6.16, 4.62, 38.06], [0.01, 5.39, 34.52], [6.18, 6.12, 34.52], [0.02, 5.4, 31.15], [6.19, 4.67, 31.15], [7.39, 5.32, 27.73], [6.15, 6.06, 27.73], [1.22, 3.17, 38.06], [-0.01, 2.43, 38.06], [1.25, 3.19, 34.52], [0.01, 3.93, 34.52], [1.26, 3.21, 31.16], [0.02, 2.47, 31.15], [1.22, 3.13, 27.73], [7.39, 3.87, 27.73], [-0.01, 0.97, 38.06], [6.16, 0.24, 38.06], [0.01, 1.0, 34.52], [6.18, 1.73, 34.52], [0.03, 1.02, 31.15], [6.2, 0.28, 31.15], [7.38, 0.94, 27.73], [6.15, 1.68, 27.73], [6.16, 7.55, 38.06], [4.92, 6.82, 38.06], [6.18, 7.58, 34.52], [4.95, 8.31, 34.52], [6.19, 7.59, 31.16], [4.96, 6.86, 31.15], [6.15, 7.52, 27.74], [4.92, 8.26, 27.76], [6.16, 3.17, 38.06], [4.92, 2.43, 38.06], [6.18, 3.19, 34.52], [4.95, 3.93, 34.52], [6.19, 3.21, 31.15], [4.96, 2.47, 31.16], [6.15, 3.14, 27.73], [4.92, 3.87, 27.73]], "largest_force_eV_per_A": 0.187}, "notes_on_the_results": {"warnings": ["SrGeTeO₆'s bare levels, and so the dipole, are those of its partly filled plane, and may be far from a real surface's. So may the line-up, where the crystals hardly bond.", "C has few states at its Fermi level, which its faces, strain or doping can therefore move, and it's calculated without spin–orbit coupling. On this k-mesh its slab shows a gap of 0.33 eV, within which that level is unsure, and the standard errors allow half of it."]}, "run_times": ["structure search with the learned potential PET-MAD and D3 (186 atoms): 694 s on 16 vCPUs (AMD EPYC).", "r²SCAN+rVV10 potentials and edges of a bulk crystal in our DFT code (9 atoms): 5 s on 16 vCPUs (AMD EPYC).", "HSE06 band edges of a bulk crystal in our DFT code (9 atoms): 10 s on 16 vCPUs (AMD EPYC).", "r²SCAN+rVV10 relaxation of a slab in our DFT code, 3 runs (90 to 186 atoms): 80 to 614 s each on 16 vCPUs (Intel Xeon).", "r²SCAN+rVV10 single point of a slab in our DFT code, 2 runs (90 to 186 atoms): 214 to 793 s each on 60 vCPUs (Intel Xeon).", "r²SCAN+rVV10 single point of a slab in our DFT code (96 atoms): 147 s on 16 vCPUs (Intel Xeon)."]}